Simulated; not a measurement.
{"formula": "RbBS2O8", "space_group": "P4/ncc", "property": "Bader charges", "method": {"name": "r²SCAN, with Bader's analysis of the density", "program": "our DFT code", "known_error": "In our tests on over 100 crystals, our DFT code's and VASP's mean charges of an element differed by 0.01 e in the median, and by about 0.3 e at most, in perchlorates, where our DFT code's match a calculation with all the electrons."}, "notes": ["Sites are numbered by element in the order of the structure's list, and are given only where an element's atoms differ by 0.05 e or more.", "A Bader charge is not an oxidation state: in a salt it's usually smaller, and in an alloy it also counts how the atoms share the space.", "Our own script averages the atoms' charges, and gives any maximum of the density on a bond between two like atoms of a non-metal or metalloid to those atoms.", "The remaining notes are on the crystal's structure and ground state.", "The gap in r²SCAN is typically 20 to 30% too narrow, by our tests."], "structure": {"origin_choice": 2, "cell": {"a": 9.292, "c": 7.497}, "sites": [["Rb", "4c", 0.25, 0.25, 0.0663], ["B", "4b", 0.75, 0.25, 0], ["S", "8f", 0.0998, 0.9002, 0.25], ["O", "16g", 0.0393, 0.1263, 0.8248], ["O", "16g", 0.1225, 0.7197, 0.8903]], "relaxed_in": "r²SCAN", "starting_structure": "a guess, made by putting other elements into another crystal's structure, and relaxing or resizing it with learned potentials"}, "values": {"mean_charges_e": {"Rb": 0.93, "B": 2.45, "S": 4.06, "O": -1.44}, "charges_of_unlike_sites_e": {"O1": -1.4, "O2": -1.47}, "mean_basin_volumes_Å3": {"Rb": 24.6, "B": 1.2, "S": 3.7, "O": 16.1}}, "ground_state": {"method": "r²SCAN", "program": "our DFT code", "energy_above_hull_meV_per_atom": 0, "magnetic_order": "none"}, "run_times": {"this_property": ["Our DFT code, r²SCAN single point with Bader charges (48 atoms, 72 k-points): 37 s on 16 vCPUs (Intel Xeon)."]}}